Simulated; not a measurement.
{"formula": "In4S3", "space_group": "Pnnm", "property": "Seebeck coefficient against doping and temperature", "of": {"carriers": "holes"}, "method": {"name": "Boltzmann equation at a constant relaxation time, on HSE06's bands with spin–orbit coupling, as our own script fitted them to its levels and r²SCAN's", "program": "The DFT code and BoltzTraP2 26.3.1", "known_error": "In our tests on 16 doped crystals with gaps under 1 eV in r²SCAN, it missed 66 measured coefficients by 20 μV/K in the median, and nine in ten by under 70. Our checks add no k-points between the lines that a note describes, so a value can occasionally be off by several times what they show, above all where many bands cross near an edge, as in a supercell."}, "notes": ["Each mass is that of one parabolic band with as many holes and the same conductivity or Seebeck coefficient.", "The values without an axis are for grains of all orientations side by side.", "While one sign of carrier conducts, the coefficient depends on how the relaxation time changes with energy, and not on its length. The second set of values has scattering in proportion to the density of states, which in doped crystals missed measurements by more, nearly always falling short, and sometimes had the wrong sign.", "Doping only moves the Fermi level in the static crystal's bands, which is crude at 10²¹ per cm³. Phonon drag and polarons are left out, and whether the crystal can be so doped or so heated isn't calculated."], "caution": "Some of these results are doubtful; see the notes after them.", "values": {"net_doping_per_cm3": [1e+18, 1e+19, 1e+20, 1e+21], "seebeck_coefficient_microvolt_per_K": {"300 K": [404, 214, 90, 24], "600 K": [522, 328, 162, 46], "900 K": [585, 400, 216, 68]}, "seebeck_coefficient_with_scattering_by_density_of_states_microvolt_per_K": {"300 K": [352, 160, 16, -34], "600 K": [436, 240, 68, -34], "900 K": [468, 305, 120, -18]}, "seebeck_coefficient_by_axis_microvolt_per_K": {"a": {"300 K": [404, 214, 91, 28], "600 K": [523, 329, 164, 54], "900 K": [586, 404, 222, 79]}, "b": {"300 K": [400, 210, 85, 21], "600 K": [514, 320, 154, 38], "900 K": [580, 390, 206, 57]}, "c": {"300 K": [437, 248, 119, 28], "600 K": [569, 374, 198, 56], "900 K": [605, 438, 248, 83]}}, "conductivity_over_relaxation_time_1e18_per_ohm_m_s": {"300 K": [0.082, 0.81, 6.7, 33], "600 K": [0.067, 0.66, 5.7, 28], "900 K": [0.05, 0.49, 4.4, 23]}, "conductivity_over_relaxation_time_by_axis_1e18_per_ohm_m_s": {"a": {"300 K": [0.068, 0.67, 5.5, 28], "600 K": [0.056, 0.55, 4.7, 25], "900 K": [0.042, 0.41, 3.7, 21]}, "b": {"300 K": [0.16, 1.6, 12, 53], "600 K": [0.13, 1.2, 10, 45], "900 K": [0.089, 0.87, 7.6, 37]}, "c": {"300 K": [0.018, 0.18, 2.2, 18], "600 K": [0.02, 0.2, 2.1, 15], "900 K": [0.019, 0.18, 1.8, 12]}}, "undoped_seebeck_coefficient_microvolt_per_K": {"600 K": -251, "900 K": -265}, "undoped_seebeck_coefficient_with_scattering_by_density_of_states_microvolt_per_K": {"600 K": -655, "900 K": -499}, "undoped_seebeck_coefficient_by_axis_microvolt_per_K": {"a": {"600 K": -367, "900 K": -327}, "b": {"600 K": null, "900 K": null}, "c": {"600 K": -696, "900 K": -511}}, "undoped_conductivity_over_relaxation_time_1e18_per_ohm_m_s": {"600 K": 0.00017, "900 K": 0.0092}, "undoped_conductivity_over_relaxation_time_by_axis_1e18_per_ohm_m_s": {"a": {"600 K": 0.00017, "900 K": 0.009}, "b": {"600 K": 0.00022, "900 K": 0.011}, "c": {"600 K": 0.00012, "900 K": 0.0072}}, "undoped_carriers_of_each_sign_per_cm3": {"600 K": 910000000000000.0, "900 K": 5.6e+16}, "fermi_level_below_the_valence_band_top_eV": {"300 K": [-0.06, 0.01, 0.13, 0.34], "600 K": [-0.18, -0.06, 0.09, 0.32], "900 K": [-0.34, -0.16, 0.03, 0.29]}, "conductivity_mass_in_electron_masses": {"300 K": [0.34, 0.35, 0.42, 0.86], "600 K": [0.42, 0.43, 0.49, 1.0], "900 K": [0.57, 0.58, 0.65, 1.2]}, "seebeck_mass_in_electron_masses": {"300 K": [0.5, 0.5, 0.69, 0.81], "600 K": [0.62, 0.63, 0.74, 0.77], "900 K": [0.74, 0.75, 0.79, 0.78]}, "highest_power_factor_over_relaxation_time_1e10_W_per_m_K2_s": {"300 K": 5.7, "600 K": 16, "900 K": 22}, "doping_at_that_power_factor_per_cm3": {"300 K": 2e+20, "600 K": 2e+20, "900 K": 2e+20}, "seebeck_coefficient_at_that_power_factor_microvolt_per_K": {"300 K": 77, "600 K": 132, "900 K": 163}, "with_a_coefficient_of_at_least_100_microvolt_per_K": {"highest_power_factor_over_relaxation_time_1e10_W_per_m_K2_s": {"300 K": 5.2}, "doping_at_that_power_factor_per_cm3": {"300 K": 7e+19}, "seebeck_coefficient_at_that_power_factor_microvolt_per_K": {"300 K": 100}}, "gap_of_these_bands_eV": 1.03}, "structure": {"cell": {"a": 12.132, "b": 14.986, "c": 3.9}, "sites": [["In", "4g", 0.0274, 0.1889, 0], ["In", "4g", 0.106, 0.4242, 0], ["In", "4g", 0.1412, 0.0288, 0], ["In", "4g", 0.1618, 0.7062, 0], ["S", "4g", 0.3394, 0.095, 0], ["S", "4g", 0.3368, 0.4242, 0], ["S", "4g", 0.3573, 0.766, 0]], "relaxed_in": "r²SCAN+rVV10", "starting_structure": "a guess, made by putting other elements into another crystal's structure, and relaxing or resizing it with learned potentials"}, "ground_state": {"method": "r²SCAN+rVV10", "program": "dft", "energy_above_hull_meV_per_atom": 21, "magnetic_order": "none"}, "notes_on_the_results": {"notes": ["The bands are r²SCAN's, corrected by a fit to HSE06's own levels at 34 k-points. Near the edges the fit misses a point that is left out of it by about 4 meV, on average.", "The bands have a gap of 1.03 eV, against a gap of 0.78 eV in r²SCAN with spin–orbit coupling.", "The sums count the calculated bands' states within 1.2 eV of the band edges, with BoltzTraP2's limit on the Fermi function's argument (fd._FD_XMAX) set to 60. For the second set, our script finds the mean squared velocity at each energy in bins of 0.005 meV, on up to eight randomly shifted k-meshes.", "BoltzTraP2 interpolated the bands from 745 k-points that symmetry leaves distinct, and misses further points near the edges by about 1 meV. The crystal's lattice planes lie up to 15.0 Å apart, so each k-point near a band edge was put on a line of 16 across the zone, at right angles to those planes. As a check, the sums were repeated with lines of half as many, and with a Fourier series that is smoother from one line to the next, each time with other random shifts. That changes the given tables of Seebeck coefficients and conductivities by 3% or less, with a coefficient's size taken as at least 86 μV/K and at most 500. Any that it changes by over 5%, or doesn't give, is null, as is an axis's coefficient wherever its conductivity is. So is any mass or power factor that rests on one, or itself changes by over 10%, or whose best doping isn't settled.", "The undoped crystal's own electrons and holes change the coefficient by 10 μV/K or more up to 10¹⁸ per cm³ at 900 K, and the second set's often at heavier doping and lower temperature too. Those values hang on the gap, and on giving electrons and holes the same relaxation time.", "The undoped values hang on the gap, and the coefficient above all on the assumption that electrons and holes have the same relaxation time. At 600 and 900 K they hold only for a perfect crystal, since a real one's defects can outnumber so few carriers. At 300 K so few carriers cross the gap that they aren't given.", "The highest power factor is sought among the dopings of 10¹⁷ to 10²¹ per cm³ that give the coefficient the carriers' own sign, and leave the Fermi level within 0.5 eV of the gap. At 300 K its coefficient is under 100 μV/K in size, so the carriers' own conduction of heat would leave a poor thermoelectric.", "The remaining notes are on the crystal's structure and ground state.", "At its size, the gap in r²SCAN+rVV10 is typically 20 to 40% too narrow, by our tests, and can be under half the real one."]}, "run_times": {"this_property": ["r²SCAN single point (28 atoms, 12 k-points): 21 s on 4 vCPUs (AMD EPYC).", "r²SCAN single point (28 atoms, 56 k-points): 14 s on 16 vCPUs (AMD EPYC).", "r²SCAN single point with band energies, 3 runs (28 atoms, 40 k-points): from 14 s (bands at 4 k-points) to 29 s (bands at 64 k-points) on 16 vCPUs (AMD EPYC), summing to 58 s.", "r²SCAN+SOC single point with band energies, 9 runs (28 atoms, 28 k-points): from 44 s (bands at 31 k-points) to 2.0 min (bands at 50 k-points) on 16 vCPUs, summing to 12 min.", "Gaussian-process model of a hybrid's correction to the bands, 3 runs: 1 to 2 s each on 4 vCPUs, summing to 5 s.", "HSE06+SOC single point with band energies, 5 runs (28 atoms, 6 k-points, bands at 6 k-points, light settings): 4.7 to 5.5 min each on 32 vCPUs (Intel Xeon), summing to 26 min.", "r²SCAN+SOC single point with band energies, 11 runs (28 atoms, 28 k-points, bands at 51 k-points): 74 s to 4.3 min each on 16 vCPUs (Intel Xeon), summing to 32 min.", "BoltzTraP2, band interpolation and Boltzmann transport, 3 runs (28 atoms, 15 bands): from 10 s to 13 s (both of those: 745 irreducible k-points) on 4 vCPUs (AMD EPYC), summing to 36 s.", "Together these used 26 vCPU-hours."]}}